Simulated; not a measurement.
{"material": "Pna2₁ MgGeN₂(010) on P-31m SrSb₂O₆(10-12)", "family": "junctions of semiconductors and insulators", "design": {"substrate": "SrSb2O6", "film": "MgGeN2", "fit": 1}, "method": "One abrupt interface between two stoichiometric slabs in vacuum, at 0 K, with the film strained to the substrate. Indices are on the axes of each space group's standard setting. Each crystal was relaxed beforehand in r²SCAN+rVV10 in VASP. The learned potential PET-MAD ranked its faces and endings, and with D3 chose the arrangement, and but for magnetic metals and some other magnets set the film's thinning and inner displacements and each slab's far face, which DFT holds as they are. r²SCAN+rVV10 in our DFT code (PAW, 480 eV, dipole correction) relaxed up to 6 Å on each side of the interface, and the same atoms of each slab alone, for up to three pairs of endings. The values are those of the pair with the highest work of separation less the cost of its two cuts, which is the potential's less what the bare slabs gain in DFT. Band edges are those of the unstrained bulk crystals in HSE06, plus any spin–orbit shift from r²SCAN in VASP, lined up by the atoms' potentials in each slab's middle, and followed to the interface along any field there.", "check_against_measurements": {"summary": "The valence offsets were compared with published measurements on 103 pairs, whatever face was measured, and the conduction offsets on 40, many of them derived from measured gaps. They were 0.91 and 0.93 eV off (root mean square). Half of the valence offsets were within 0.38 eV, but 19 missed by over 1 eV, and the worst by 3.9 eV. Sorted afterwards, those with a face that is said to be made neutral by a partly filled plane, or with a warning of a field, did no better than predicting no change, and those with a gap of over 6 eV were about 1.2 eV off. The work and the dipole are unchecked. About a fifth of the library was added after this comparison: most of its magnets, ordered alloys and semimetals, every crystal of over 24 atoms, and those with Pr, Nd or a noble gas.", "properties": {"valence offset": {"bar": "missed, with a mean error in a change of 0.92 eV, against a bar of 0.35 and 1.76 for predicting no change", "least_change_taken_as_resolved": "0.95 eV"}, "conduction offset": {"bar": "missed, with a mean error in a change of 0.70 eV, against a bar of 0.35 and 1.42 for predicting no change", "least_change_taken_as_resolved": "0.95 eV"}}}, "warnings": ["Nothing tests how far the two crystals would react in time, or whether this interface could be grown. Other faces, endings or oxygen contents can give very different values."], "caution": "Some of these results are doubtful; see the notes after them.", "substrate": {"formula": "SrSb2O6", "space_group": "P-31m", "lattice_lengths_A": [5.286, 5.286, 5.347], "face": "(10-12)", "cells_in_the_ending": 1, "outer_planes_before_relaxing": "SbO, O at 0.5 Å, SrO₂ at 1.0 Å, SbO at 1.6 Å", "on_the_relaxed_bare_face": "each element's outermost atom lies at a depth of 0.0 Å for O, 0.7 Å for Sb and 1.1 Å for Sr", "hse06_gap_eV": 4.86, "r2scan_rvv10_gap_without_spin_orbit_coupling_eV": 3.7, "spin_orbit_coupling_included": true, "bare_ionisation_energy_eV": 8.8, "bare_electron_affinity_eV": 3.95}, "film": {"formula": "MgGeN2", "space_group": "Pna2_1", "lattice_lengths_A": [5.491, 6.593, 5.162], "face": "(010)", "cells_in_the_ending": 1, "outer_planes_before_relaxing": "MgGeN₂, MgGeN₂ at 1.8 Å", "on_the_relaxed_bare_face": "each element's outermost atom lies at a depth of 0.0 Å for N, 0.1 Å for Mg and 0.4 Å for Ge", "note": "The lattice lengths are the unstrained crystal's, and the bare levels the strained film's.", "hse06_gap_eV": 4.17, "r2scan_rvv10_gap_without_spin_orbit_coupling_eV": 3.33, "spin_orbit_coupling_included": true, "bare_ionisation_energy_eV": 6.5, "bare_electron_affinity_eV": 2.34}, "fit": "2 cells of MgGeN₂(010) on 1 of SrSb₂O₆(10-12), with [001] along [1-210], in 56.0 Å² and 168 atoms; the film is strained by +2.4% and −3.4% in the plane and +0.9% along its normal", "values": {"valence_offset_eV": 2.48, "conduction_offset_eV": 1.8, "work_of_separation_J_per_m2": 1.79, "shortest_distance_across_A": 1.85, "interface_dipole_eV": 0.18, "alignment": "staggered (type II), with the lower conduction edge in SrSb₂O₆ and the higher valence edge in MgGeN₂"}, "standard_errors": {}, "definitions": {"valence_offset_eV": "The film's valence edge less the substrate's.", "conduction_offset_eV": "The film's conduction edge less the substrate's.", "work_of_separation_J_per_m2": "The energy to part the interface into two relaxed slabs, with the film still strained.", "shortest_distance_across_A": "The shortest distance between an atom of the substrate and one of the film.", "interface_dipole_eV": "How far joining raises the film's levels against the substrate's, from where a common vacuum level puts them."}, "search": ["the learned potential PET-MAD, with D3's dispersion, relaxed 64 placings of 2 pairs of endings, and has a work of separation of 1.89 J/m² for this one", "SrSb₂O₆ ends, before relaxing and in one cell of its face, in SbO, O at 0.5 Å, SrO₂ at 1.0 Å, SbO at 1.6 Å", "MgGeN₂ ends, before relaxing and in one cell of its face, in MgGeN₂, MgGeN₂ at 1.8 Å"], "other_endings": ["in the same DFT with MgGeN₂ ending in another arrangement of the same planes, which ranks 0.16 J/m² behind: valence offset +2.46 eV, conduction offset +1.77 eV, dipole +0.20 eV and work of separation 1.59 J/m², with a bare ionisation energy of 6.55 eV for MgGeN₂ and Ge–O nearest across (its joined cell's furthest atom, of O, moved 1.26 Å; less sure, for a rearranged joined cell)"], "bonding": "shortest distance across 1.85 Å (Ge–O, the film's atom first); contacts within 1.17 times their covalent radii and 0.7 Å of both atoms' shortest: Ge–O 1.8 per nm² at 1.85 Å, N–Sb 1.8 per nm² at 1.96 Å, Mg–O 3.6 per nm² at 2.00–2.07 Å, N–Sr 1.8 per nm² at 2.70 Å", "structure": {"cell_A": [[5.286, 0.0, 0.0], [0.0, 10.603, 0.0], [0.0, 0.0, 51.84]], "symbols": "O Sb O O Sr O O Sb O O Sb O O Sr O O Sb O O Sb O O Sr O O Sb O O Sb O O Sr O O Sb O O Sb O O Sr O O Sb O O Sb O O Sr O O Sb O O Sb O O Sr O O Sb O O Sb O O Sr O O Sb O N Mg Ge N N Ge Mg N N Mg Ge N N Ge Mg N N Mg Ge N N Ge Mg N N Mg Ge N N Ge Mg N N Mg Ge N N Ge Mg N N Mg Ge N N Ge Mg N N Mg Ge N N Ge Mg N N Mg Ge N N Ge Mg N N Mg Ge N N Ge Mg N N Mg Ge N N Ge Mg N N Mg Ge N N Ge Mg N N Mg Ge N N Ge Mg N", "substrate_atoms": 72, "positions_from_the_learned_potential_A": [[3.18, 9.72, 6.79], [2.91, 7.9, 7.45], [2.02, 6.42, 6.78], [1.01, 0.94, 7.59], [2.6, 4.29, 7.91], [4.48, 7.19, 8.12], [3.61, 1.9, 8.15], [2.61, 0.16, 8.42], [1.99, 8.86, 8.89], [0.6, 3.42, 9.05], [5.28, 1.49, 9.19], [4.27, 10.4, 9.48], [3.61, 4.82, 10.02], [5.27, 8.17, 10.15], [1.64, 0.8, 10.09], [1.0, 5.81, 10.55], [5.28, 4.1, 10.84], [4.62, 2.24, 10.95], [3.29, 7.29, 11.46], [2.63, 5.42, 11.64], [1.64, 3.71, 11.9], [1.0, 8.79, 12.32], [2.64, 1.44, 12.4], [4.29, 4.69, 12.49], [3.64, 9.76, 12.88], [2.64, 8.06, 13.17], [1.99, 6.18, 13.36], [0.65, 0.65, 13.75], [0.0, 9.38, 13.94], [4.29, 7.67, 14.23], [3.64, 2.14, 14.62], [-0.0, 5.39, 14.71], [1.65, 8.65, 14.8], [1.0, 3.11, 15.19], [5.29, 1.41, 15.48], [4.64, 10.14, 15.67], [3.29, 4.6, 16.06], [2.64, 2.73, 16.25], [1.65, 1.02, 16.54], [1.0, 6.09, 16.93], [2.64, 9.35, 17.02], [4.29, 2.0, 17.11], [3.64, 7.07, 17.5], [2.64, 5.36, 17.79], [1.99, 3.49, 17.98], [0.65, 8.56, 18.37], [0.0, 6.68, 18.56], [4.29, 4.98, 18.85], [3.64, 10.05, 19.24], [-0.0, 2.7, 19.33], [1.65, 5.98, 19.43], [0.99, 0.42, 19.83], [0.0, 9.31, 20.1], [4.62, 7.44, 20.3], [3.28, 1.94, 20.65], [2.65, 0.04, 20.85], [1.66, 8.93, 21.18], [1.05, 3.59, 21.5], [2.55, 6.61, 21.62], [4.3, 9.94, 21.73], [3.66, 4.44, 22.16], [2.67, 2.72, 22.37], [2.03, 0.81, 22.58], [0.42, 6.04, 23.1], [0.05, 4.02, 23.17], [4.34, 2.29, 23.36], [3.04, 6.51, 25.03], [0.08, 0.16, 23.88], [1.66, 3.2, 23.97], [5.12, 8.51, 24.64], [4.98, 6.59, 24.86], [4.89, 4.56, 25.01], [3.04, 0.8, 45.06], [2.26, 9.55, 44.91], [4.71, 0.55, 44.66], [0.24, 9.55, 44.79], [0.23, 1.6, 43.4], [4.94, 3.35, 43.27], [2.31, 1.54, 43.3], [3.07, 3.45, 43.15], [0.43, 9.35, 41.73], [4.97, 0.67, 41.58], [2.3, 9.44, 41.61], [2.85, 0.6, 41.49], [2.86, 3.25, 40.08], [2.3, 1.49, 39.95], [4.97, 3.33, 39.94], [0.43, 1.41, 39.83], [3.07, 0.8, 38.41], [2.33, 9.49, 38.29], [4.94, 0.72, 38.29], [0.22, 9.57, 38.16], [0.22, 1.62, 36.75], [4.94, 3.37, 36.62], [2.33, 1.53, 36.62], [3.07, 3.45, 36.5], [0.43, 9.36, 35.08], [4.97, 0.68, 34.97], [2.3, 9.44, 34.96], [2.86, 0.6, 34.83], [2.86, 3.25, 33.42], [2.3, 1.49, 33.3], [4.97, 3.33, 33.29], [0.43, 1.41, 33.18], [3.07, 0.8, 31.76], [2.33, 9.49, 31.64], [4.94, 0.72, 31.63], [0.21, 9.56, 31.52], [0.2, 1.62, 30.1], [4.93, 3.38, 29.95], [2.31, 1.57, 30.01], [3.07, 3.5, 29.85], [0.45, 9.4, 28.49], [4.92, 0.7, 28.31], [2.31, 9.44, 28.37], [2.84, 0.6, 28.25], [2.88, 3.15, 26.84], [2.04, 1.59, 26.94], [4.88, 3.22, 26.47], [0.39, 1.23, 26.42], [3.04, 6.1, 45.06], [2.26, 4.25, 44.91], [4.71, 5.85, 44.66], [0.24, 4.25, 44.79], [0.23, 6.9, 43.4], [4.94, 8.65, 43.27], [2.31, 6.84, 43.3], [3.07, 8.75, 43.15], [0.43, 4.04, 41.73], [4.97, 5.97, 41.58], [2.3, 4.14, 41.61], [2.85, 5.91, 41.49], [2.86, 8.55, 40.08], [2.3, 6.79, 39.95], [4.97, 8.63, 39.94], [0.43, 6.71, 39.83], [3.07, 6.11, 38.41], [2.33, 4.18, 38.29], [4.94, 6.02, 38.29], [0.22, 4.27, 38.16], [0.22, 6.92, 36.75], [4.94, 8.68, 36.62], [2.33, 6.84, 36.62], [3.07, 8.76, 36.5], [0.43, 4.06, 35.08], [4.97, 5.98, 34.97], [2.3, 4.14, 34.96], [2.86, 5.9, 34.83], [2.86, 8.55, 33.42], [2.3, 6.79, 33.3], [4.97, 8.63, 33.29], [0.43, 6.71, 33.18], [3.07, 6.11, 31.76], [2.33, 4.18, 31.64], [4.94, 6.02, 31.63], [0.21, 4.26, 31.5], [0.22, 6.9, 30.1], [4.95, 8.66, 29.99], [2.35, 6.82, 29.94], [3.08, 8.74, 29.9], [0.43, 4.01, 28.37], [4.98, 5.94, 28.3], [2.3, 4.15, 28.27], [2.89, 5.9, 28.11], [2.96, 8.64, 26.89], [2.36, 6.95, 26.68], [5.01, 8.81, 26.65], [0.52, 6.79, 26.63]], "relaxed_positions_A": [[3.18, 9.72, 6.79], [2.91, 7.9, 7.45], [2.02, 6.42, 6.78], [1.01, 0.94, 7.59], [2.6, 4.29, 7.91], [4.48, 7.19, 8.12], [3.61, 1.9, 8.15], [2.61, 0.16, 8.42], [1.99, 8.86, 8.89], [0.6, 3.42, 9.05], [5.28, 1.49, 9.19], [4.27, 10.4, 9.48], [3.61, 4.82, 10.02], [5.27, 8.17, 10.15], [1.64, 0.8, 10.09], [1.0, 5.81, 10.55], [5.28, 4.1, 10.84], [4.62, 2.24, 10.95], [3.29, 7.29, 11.46], [2.63, 5.42, 11.64], [1.64, 3.71, 11.9], [1.0, 8.79, 12.32], [2.64, 1.44, 12.4], [4.29, 4.69, 12.49], [3.64, 9.76, 12.88], [2.64, 8.06, 13.17], [1.99, 6.18, 13.36], [0.65, 0.65, 13.75], [0.0, 9.38, 13.94], [4.29, 7.67, 14.23], [3.64, 2.14, 14.62], [0.0, 5.39, 14.71], [1.65, 8.65, 14.8], [1.0, 3.11, 15.19], [5.29, 1.41, 15.48], [4.64, 10.14, 15.67], [3.29, 4.6, 16.06], [2.64, 2.73, 16.25], [1.65, 1.02, 16.54], [1.0, 6.09, 16.93], [2.64, 9.35, 17.02], [4.29, 2.0, 17.11], [3.64, 7.07, 17.5], [2.64, 5.36, 17.79], [1.99, 3.49, 17.98], [0.65, 8.56, 18.37], [0.0, 6.68, 18.56], [4.29, 4.98, 18.85], [3.64, 10.05, 19.24], [0.0, 2.7, 19.33], [1.65, 5.97, 19.42], [0.99, 0.41, 19.81], [-0.0, 9.31, 20.11], [4.62, 7.44, 20.29], [3.26, 1.93, 20.61], [2.65, 0.04, 20.85], [1.65, 8.93, 21.16], [1.05, 3.58, 21.46], [2.54, 6.62, 21.67], [4.29, 9.93, 21.72], [3.67, 4.43, 22.11], [2.67, 2.72, 22.33], [2.03, 0.82, 22.55], [0.4, 6.02, 23.06], [0.05, 4.01, 23.14], [4.34, 2.28, 23.29], [3.02, 6.51, 24.96], [0.11, 0.16, 23.92], [1.66, 3.21, 23.92], [5.11, 8.49, 24.58], [4.97, 6.57, 24.82], [4.87, 4.54, 24.96], [3.05, 0.79, 45.04], [2.27, 9.55, 44.9], [4.72, 0.54, 44.64], [0.24, 9.54, 44.77], [0.23, 1.6, 43.38], [4.94, 3.35, 43.26], [2.31, 1.53, 43.28], [3.08, 3.44, 43.14], [0.44, 9.34, 41.71], [4.97, 0.66, 41.57], [2.31, 9.44, 41.59], [2.86, 0.6, 41.47], [2.87, 3.24, 40.06], [2.31, 1.48, 39.93], [4.97, 3.32, 39.92], [0.43, 1.4, 39.81], [3.07, 0.8, 38.39], [2.33, 9.48, 38.28], [4.95, 0.72, 38.27], [0.22, 9.56, 38.14], [0.22, 1.61, 36.73], [4.95, 3.37, 36.6], [2.33, 1.53, 36.6], [3.07, 3.45, 36.49], [0.43, 9.35, 35.06], [4.97, 0.67, 34.95], [2.31, 9.44, 34.94], [2.87, 0.59, 34.82], [2.87, 3.24, 33.41], [2.31, 1.48, 33.28], [4.97, 3.32, 33.27], [0.43, 1.4, 33.16], [3.07, 0.8, 31.74], [2.33, 9.48, 31.62], [4.95, 0.72, 31.62], [0.22, 9.55, 31.5], [0.2, 1.61, 30.07], [4.94, 3.38, 29.92], [2.32, 1.57, 29.99], [3.06, 3.5, 29.82], [0.43, 9.38, 28.45], [4.93, 0.68, 28.28], [2.3, 9.43, 28.34], [2.84, 0.59, 28.21], [2.87, 3.15, 26.8], [2.04, 1.58, 26.91], [4.89, 3.23, 26.47], [0.39, 1.23, 26.38], [3.05, 6.09, 45.04], [2.27, 4.25, 44.9], [4.72, 5.84, 44.64], [0.24, 4.24, 44.77], [0.23, 6.9, 43.38], [4.94, 8.65, 43.26], [2.31, 6.84, 43.28], [3.08, 8.74, 43.14], [0.44, 4.04, 41.71], [4.97, 5.96, 41.57], [2.31, 4.13, 41.59], [2.86, 5.9, 41.47], [2.87, 8.54, 40.06], [2.31, 6.79, 39.93], [4.97, 8.62, 39.92], [0.43, 6.7, 39.81], [3.07, 6.1, 38.39], [2.33, 4.18, 38.28], [4.95, 6.02, 38.27], [0.22, 4.26, 38.14], [0.22, 6.91, 36.73], [4.95, 8.67, 36.6], [2.33, 6.83, 36.6], [3.07, 8.75, 36.49], [0.43, 4.05, 35.06], [4.97, 5.97, 34.95], [2.31, 4.13, 34.94], [2.87, 5.89, 34.82], [2.87, 8.54, 33.41], [2.31, 6.79, 33.28], [4.97, 8.62, 33.27], [0.43, 6.7, 33.16], [3.07, 6.1, 31.74], [2.33, 4.18, 31.62], [4.95, 6.02, 31.62], [0.22, 4.25, 31.47], [0.22, 6.89, 30.07], [4.94, 8.66, 29.96], [2.35, 6.8, 29.93], [3.08, 8.73, 29.87], [0.42, 4.01, 28.34], [4.98, 5.94, 28.28], [2.3, 4.14, 28.24], [2.89, 5.9, 28.07], [2.93, 8.64, 26.83], [2.35, 6.94, 26.63], [4.99, 8.79, 26.62], [0.51, 6.77, 26.59]], "largest_force_eV_per_A": 0.033}, "notes_on_the_results": {"warnings": ["The joined cell has rearranged, moving an atom of O in SrSb₂O₆ by 1.5 Å, and another search could end elsewhere."]}, "run_times": ["structure search with the learned potential PET-MAD and D3 (168 atoms): 820 s on 16 vCPUs (AMD EPYC).", "r²SCAN+rVV10 potentials and edges of a bulk crystal in our DFT code, 2 runs (9 to 16 atoms): 5 to 9 s each on 16 vCPUs (AMD EPYC).", "HSE06 band edges of a bulk crystal in our DFT code, 2 runs (9 to 16 atoms): 9 to 14 s each on 16 vCPUs (AMD EPYC).", "r²SCAN+rVV10 relaxation of a slab in our DFT code, 5 runs (72 to 168 atoms): 75 to 722 s each on 16 vCPUs (Intel Xeon).", "r²SCAN+rVV10 single point of a slab in our DFT code, 5 runs (72 to 168 atoms): 30 to 147 s each on 16 vCPUs (Intel Xeon)."]}